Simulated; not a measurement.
{"formula": "RbCe2SbS8", "space_group": "Cm", "property": "orbital make-up of the electronic states", "method": {"name": "r²SCAN+rVV10, with Löwdin's projections of the states", "program": "our DFT code", "known_error": "In our tests on 61 crystals, our DFT code and VASP agreed within 0.05 eV on a centre and 1 point on a share nine times in ten, but another choice of orbitals often changes a share by 10 to 60% of itself, and typically moves a centre by 0.1 eV, or by 0.3 for an early metal's d and 0.7 for a metal's p."}, "notes": ["Our DFT code projects the states on free atoms' orbitals, made orthogonal by Löwdin's method, and our own script averages over energy, so counts and shares are approximate.", "A shell's centre is the mean energy of the middle 80% of its filled states, over all its element's atoms, and its marks are the means around their 10% and 90% points. Its count includes its share of the bonds, so a formally empty shell has one too.", "Energies are from the valence-band top, and states are counted down to −12 eV, or −17 for Rb 4p, Ce 5d, Sb 5s, Sb 5p and S 3p. A shell may have gaps between its marks, so its centre is a mean and needn't be a level. Weight in a distant band can pull a mark far out, and the centre too.", "The shares of the highest filled and the lowest empty state are means over any states that are degenerate with them. Those within 0.3 eV can differ, since a flatter band nearby can outweigh that state.", "The rest of the states lies in shells that aren't named, such as most elements' outer s, or in no orbital, as between the atoms. Most metals' empty p shells aren't projected on, so their neighbours' counts and shares take in part of that weight.", "The d shell of Ce is wide enough to take in part of the neighbours' states, so its weight in the filled states can be too high.", "These states are calculated without spin–orbit coupling, which would split Ce 4f, Rb 4p and Sb 5p.", "The remaining notes are on the crystal's structure and ground state.", "r²SCAN leaves the 4f electron of trivalent Ce at the Fermi level, which can make an insulator a metal. A partly filled 4f shell has several states in r²SCAN, and a calculation can end in one that is up to 0.1 eV per atom above the lowest.", "Without spin–orbit coupling, a narrow gap in r²SCAN+rVV10 of a compound of Sb, Te, Hg or Tl can be too wide as well as too narrow.", "With spin–orbit coupling a gap in r²SCAN+rVV10 is usually too narrow, so it needn't be nearer the real one than the gap without."], "caution": "The crystal's structure or ground state is in some doubt; see the notes after the results.", "structure": {"cell": {"a": 8.073, "b": 11.211, "c": 7.159, "beta": 106.63}, "sites": [["Rb", "2a", 0, 0, 0], ["Ce", "4b", 0.1308, 0.2497, 0.5331], ["Sb", "2a", 0.4579, 0, 0.839], ["S", "2a", 0.1622, 0, 0.6198], ["S", "2a", 0.6434, 0, 0.6225], ["S", "4b", 0.3208, 0.167, 0.2809], ["S", "4b", 0.3156, 0.3502, 0.293], ["S", "4b", 0.4487, 0.238, 0.8012]], "relaxed_in": "r²SCAN+rVV10", "starting_structure": "a guess, made by putting other elements into another crystal's structure, and relaxing or resizing it with learned potentials"}, "values": {"filled_shells": {"Rb 4p": {"electrons_per_atom": 6.0, "centre_eV": -9.64, "lower_mark_eV": -10.1, "upper_mark_eV": -9.5}, "Ce 5d": {"electrons_per_atom": 2.2, "centre_eV": null, "lower_mark_eV": null, "upper_mark_eV": -0.7}, "Ce 4f": {"electrons_per_atom": 1.0, "centre_eV": -0.74, "lower_mark_eV": -2.2, "upper_mark_eV": -0.1}, "Sb 5s": {"electrons_per_atom": 1.8, "centre_eV": -7.8, "lower_mark_eV": -12.8, "upper_mark_eV": -1.0}, "Sb 5p": {"electrons_per_atom": 2.4, "centre_eV": null, "lower_mark_eV": null, "upper_mark_eV": -0.7}, "S 3p": {"electrons_per_atom": 4.4, "centre_eV": -2.07, "lower_mark_eV": -4.5, "upper_mark_eV": -0.4}}, "shares_within_0.3_eV_of_the_valence_band_top_percent": {"S 3p": 72, "Ce 4f": 14, "Sb 5p": 4, "Sb 5s": 4, "Ce 5d": 3, "the rest": 2}, "shares_within_0.3_eV_of_the_conduction_band_bottom_percent": {"Ce 4f": 96, "S 3p": 2, "Ce 5d": 1, "the rest": 1}, "shares_of_the_highest_filled_state_percent": {"S 3p": 62, "Ce 4f": 16, "Sb 5s": 10, "Sb 5p": 8, "Ce 5d": 1, "the rest": 3}, "shares_of_the_lowest_empty_state_percent": {"Ce 4f": 99, "the rest": 1}}, "ground_state": {"method": "r²SCAN+rVV10", "program": "our DFT code", "energy_above_hull_meV_per_atom": 4, "magnetic_order": "none"}, "notes_on_the_results": {"notes": ["Part of Ce 5d lies far down, among the s bands, which pull its lower mark down to −11.8 eV, and can pull its centre too, which comes out at −3.38 eV, so neither is given as a value.", "Part of Sb 5p lies far down, among the s bands, which pull its lower mark down to −11.2 eV, and can pull its centre too, which comes out at −3.68 eV, so neither is given as a value.", "The highest energy at which Rb 4p holds most of the states is −9.48 eV, and the next band begins 1.75 eV above that.", "The remaining notes are on the crystal's structure and ground state.", "Its Ce comes out tetravalent, with no moment, which is doubtful in a compound without N, O, F or Cl: in our tests Ce was trivalent in all 30 such compounds that had a gap and a measured structure, though most of their formulas ask for that. So the real crystal, if it exists, may have moments on Ce, and then a narrower gap or none, whatever the method's usual error."]}, "run_times": {"this_property": ["Our DFT code, r²SCAN+rVV10 single point with density of states (12 atoms, 4×4×4 k-mesh, 648-point k-mesh for the density of states): 88 s on 16 vCPUs (Intel Xeon)."]}}